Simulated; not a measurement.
{"property": "cleavage with guests", "host": "Cu", "host_structure": "fcc", "plane": "(1 1 1)", "guest": "Fe on Cu sites", "coverage": "4.52 per nm², which is 1 in 4 of the plane's own cells", "series": ["The cleavage of fcc Cu on (1 1 1), with guests on Cu sites, 1 in 4 cells", "The cleavage of fcc Cu on (1 1 1), with Fe on Cu sites"], "definition": "The guests lie in an ordered sheet at the cut. The work of separation is the energy to part the crystal at a cut, per unit area, and so is the sum of the two new faces' energies. The rigid one moves the two sides apart with no atom relaxed, and the traction is its slope with the opening. The relaxed work's change for each guest is the guest's energy on the new face less that in the crystal, which is the segregation energy in Rice and Wang's theory of embrittlement. A negative one weakens the crystal. The number of guests is fixed, as in a fast fracture, and every cell is neutral. The relaxed work takes them from their lowest form in the crystal to their lowest on a face, and the rigid one parts the crystal as it has relaxed around them. The rigid values are those of one cut. The cut one layer further along, or one that leaves the guests on the other half, can be weaker. Other defects of the same atoms in the crystal, such as an interstitial guest beside a vacancy, weren't searched, and may be lower. The z axis is the plane's normal, so a slab's upper face is (1 1 1).", "method": "r²SCAN in VASP 6.6.1 (a patched build), on 28 sites that are 14.4 Å thick, in a cell of 5.05 × 5.05 Å at 60°, with about 12.5 Å of vacuum once they're apart. The learned potential PET-MAD ranked the plane's cuts, of which r²SCAN's lowest was taken, and searched the clean faces for a reconstruction in this cell. It then relaxed the guest from the faces' outermost Cu sites, and from each sort of Cu site in the crystal, in 22 relaxations. r²SCAN relaxed the lowest forms, and every value and structure here is DFT's. In the crystal the plane's lattice and the cell's lean were held, and its height relaxed on the coarser mesh, so the traction at no opening isn't quite zero. The guest started from 9 and 3 μB, which VASP spreads over all its valence electrons, so that its d shell gets under half. Proposed forms in which a layer peels off, or a whole dense plane of a clean face slides onto other sites, were left out, since in a metastable crystal they begin another phase. The slab's middle, with 4 of its atoms, was held as in the crystal. The rest was relaxed on 36 k-points, and the energy is on 108 k-points, with Methfessel–Paxton smearing of 0.3 eV and, where its faces differ, a dipole correction. A relaxation had that only if the slab has a gap and its two vacuum levels differ by over 1 eV. The closed cell has the same points in the plane, and its cut was opened by lengthening its third vector, with fewer points along that as it opens, which can move the curve's tail by up to 3% of the work. All values are from plane waves to 600 eV and the PAW datasets Cu_GW and Fe_sv_GW. Stresses were corrected for the basis's Pulay stress. The clean cells were run without spin. PBEsol, RPBE and r²SCAN+rVV10 repeated the key energies, and the traction at r²SCAN's peak, as single points on its structures, strained to their own lattices, but for r²SCAN+rVV10, which is on r²SCAN's. The other functionals had the starting moments of r²SCAN's magnetic states, and tried no others. Bader's charges are from critic2. Neighbours are listed out to 3.08 Å, or to 1.22 times the nearest one's distance if that is more, and gaps are those on the k-mesh. There is no spin–orbit coupling, zero-point motion or temperature.", "known_errors": "On the cases calculated so far, the main method missed its check against published measurements, most of them taken from abstracts or at second hand: against solutes' measured enthalpies of segregation to elements' surfaces, the sign was right in 63 of 69. The size was off by 85% (0.33 eV) at the median of 30, and typically 1.7 times the measured one, and the order was right in 87% of the pairs whose measurements differ by over 30%. In a few tests, a finer k-mesh, a thicker slab or single points in a second code, our DFT code, moved a guest's change in the relaxed work by about 0.01 eV, or under 1% of its cell's work. A harder search of 9 random cases moved none by over 0.01 eV. Those forms are included, but a face, or a guest on a site, may have a lower one too. The changes in the rigid work and the traction depend far more on the guest's form, and on how it lies to the cut: with N in AlN, two equally low forms give the first as 0.0 and −1.0 eV. ", "agreement_on_that_change": "The methods agree on the sign. They span 0.13 eV, or 113% of their mean size.", "change_in_the_relaxed_work_percent": {"r2SCAN": 0.9, "PBEsol": 3.3, "RPBE": 5.1}, "change_in_the_rigid_work_eV_per_guest": {"PBEsol": 0.15, "RPBE": 0.17}, "change_in_the_peak_traction_percent": {"r2SCAN": 0.7, "PBEsol": 3.6, "RPBE": 4.1, "r2SCAN+rVV10": 0.6}, "agreement_on_the_traction's_change": "A method is within 1.5 percentage points of zero, so the sign is unsure. The methods span 3.5 percentage points, or 156% of their mean size.", "relaxed_work_of_separation_J_per_m2": {"with_guests": {"r2SCAN": 3.17, "PBEsol": 3.4, "RPBE": 2.34, "r2SCAN+rVV10": 3.8}, "clean": {"r2SCAN": 3.14, "PBEsol": 3.29, "RPBE": 2.22, "r2SCAN+rVV10": 3.72}}, "peak_traction_GPa": {"with_guests": {"r2SCAN": 22.4, "PBEsol": 24.6, "RPBE": 18.0, "r2SCAN+rVV10": 24.2}, "clean": {"r2SCAN": 22.2, "PBEsol": 23.7, "RPBE": 17.3, "r2SCAN+rVV10": 24.0}}, "cut": {"bonds_broken_in_the_cell": "12 Cu–Cu of 2.53 Å", "outermost_atoms": "4 Cu on both faces", "gap_between_its_atomic_planes_ang": 2.06}, "perfect_crystal_r2SCAN": {"space_group": "Fm-3m (225)", "conventional_cell_to_which_the_indices_refer": {"a_ang": 3.573}, "atoms": [{"element": "Cu", "neighbours_ang": "12 Cu at 2.527", "bader_charge_e": 0.0}]}, "guest_in_the_crystal_r2SCAN": {"distance_from_the_cut's_middle_ang": 1.04, "neighbours_ang": "6 Cu at 2.527, 6 Cu at 2.542", "bader_charge_e": 0.4, "moment_muB": 2.92, "expansion_along_the_normal_ang": 0.04, "starts_on_the_coarser_mesh": [{"start": "one of the search's, from 9 μB on the guest", "ended": "as the one given"}, {"start": "one of the search's, from 3 μB on the guest", "energy_eV": 0.0}], "structure": {"cell_ang": [[5.053, 0.0, 0.0], [2.527, 4.376, 0.0], [-2.527, -1.459, 14.482]], "atoms_ang": ["Cu 1.263 0.729 1.039", "Cu 2.526 1.458 3.110", "Cu 3.790 2.188 5.173", "Cu 5.053 2.917 7.239", "Cu 6.317 3.647 9.299", "Cu 7.578 4.375 11.368", "Cu 2.525 2.919 1.046", "Cu 3.790 3.648 3.110", "Cu 5.053 4.377 5.174", "Cu 6.317 5.106 7.239", "Cu 7.579 5.836 9.304", "Cu 8.844 6.567 11.368", "Cu 10.107 7.294 13.448", "Cu 3.790 0.727 1.046", "Cu 5.054 1.458 3.110", "Cu 6.317 2.188 5.174", "Cu 7.581 2.917 7.239", "Cu 8.844 3.646 9.304", "Cu 10.109 4.375 11.368", "Cu 11.370 5.106 13.448", "Cu 5.055 2.919 1.046", "Cu 6.317 3.647 3.114", "Cu 7.581 4.377 5.174", "Cu 8.844 5.106 7.240", "Cu 10.108 5.836 9.304", "Cu 11.370 6.565 11.375", "Cu 12.634 7.294 13.448", "Fe 8.844 5.106 13.448"]}}, "guest_on_a_face_r2SCAN": {"face": "upper", "height_over_the_host's_outermost_atom_ang": 0.03, "neighbours_ang": "6 Cu at 2.527, 3 Cu at 2.543", "bader_charge_e": 0.37, "moment_muB": 3.03, "work_function_eV": 4.85, "moment_muB_per_cell": 3.16, "starts_on_the_coarser_mesh": [{"start": "one of the search's, from 9 μB on the guest", "ended": "as the one given"}, {"start": "one of the search's, from 3 μB on the guest", "energy_eV": 0.0}], "structure": {"cell_ang": [[5.053, 0.0, 0.0], [2.527, 4.376, 0.0], [0.0, 0.0, 24.9]], "atoms_ang": ["Cu 1.263 0.729 6.288", "Cu 2.526 1.458 8.333", "Cu 3.790 2.188 10.380", "Cu 5.053 2.917 12.439", "Cu 6.316 3.647 14.497", "Cu 7.581 4.377 16.549", "Cu 2.526 2.917 6.289", "Cu 3.790 3.647 8.333", "Cu 5.054 4.376 10.383", "Cu 6.316 5.105 12.439", "Cu 7.580 5.835 14.499", "Cu 8.843 6.563 16.549", "Cu 10.103 7.296 18.601", "Cu 3.790 0.729 6.289", "Cu 5.053 1.458 8.333", "Cu 6.316 2.189 10.383", "Cu 7.580 2.917 12.439", "Cu 8.843 3.647 14.499", "Cu 10.106 4.377 16.549", "Cu 11.370 5.101 18.601", "Cu 5.053 2.917 6.289", "Cu 6.316 3.647 8.331", "Cu 7.579 4.376 10.383", "Cu 8.843 5.105 12.439", "Cu 10.106 5.835 14.499", "Cu 11.370 6.564 16.550", "Cu 12.637 7.296 18.601", "Fe 8.843 5.105 18.633"]}}, "clean_slab_r2SCAN": {"work_function_eV": 4.85, "largest_move_from_the_crystal's_sites_ang": 0.03}, "rigid_opening_with_guests_r2SCAN": {"columns": ["opening_ang", "energy_J_per_m2", "traction_GPa", "largest_moment_muB"], "rows": ["0 | 0.0 | -0.21 | 2.92", "0.25 | 0.265 | 18.4 | 3.0", "0.45 | 0.684 | 22.3 | 3.04", "0.51 | 0.819 | 22.4 | 3.05", "0.65 | 1.129 | 21.7 | 3.06", "0.9 | 1.632 | 18.3 | 3.08", "1.4 | 2.36 | 11.0 | 3.1", "2.2 | 2.941 | 4.16 | 3.12", "apart | 3.228 | – | 3.15"]}, "rigid_opening_clean_r2SCAN": {"columns": ["opening_ang", "energy_J_per_m2", "traction_GPa"], "rows": ["0 | 0.0 | -0.19", "0.25 | 0.274 | 18.7", "0.45 | 0.694 | 22.2", "0.65 | 1.133 | 21.2", "0.9 | 1.622 | 17.8", "1.4 | 2.318 | 10.5", "2.2 | 2.866 | 4.09", "apart | 3.148 | –"]}, "run_times": ["r²SCAN relaxation of the crystal, in VASP (1 atoms): 227 s on 16 vCPUs (AMD EPYC).", "a search of cuts and their faces on the learned potential PET-MAD (7 atoms): 66 s on 16 vCPUs (Intel Xeon).", "r²SCAN relaxation of a slab, in VASP (7 atoms): 104 s on 16 vCPUs (AMD EPYC).", "r²SCAN relaxation of a slab, from a shake, in VASP (7 atoms): 236 s on 16 vCPUs (AMD EPYC).", "a search of faces in a wider cell on the learned potential PET-MAD (28 atoms): 185 s on 16 vCPUs (AMD EPYC).", "r²SCAN relaxation of a slab, in VASP, 3 runs (28 atoms): 208 to 2,354 s each on 32 vCPUs (AMD EPYC, Intel Xeon).", "r²SCAN relaxation of a slab, from a shake, in VASP (28 atoms): 1,334 s on 32 vCPUs (AMD EPYC).", "a search of a guest's sites on the learned potential PET-MAD (28 atoms): 95 s on 16 vCPUs (AMD EPYC).", "r²SCAN single point of the closed cell, in VASP, 3 runs (28 atoms): 262 to 2,106 s each on 32 vCPUs (AMD EPYC, Intel Xeon).", "r²SCAN single point of a slab, in VASP, 4 runs (28 atoms): 342 to 2,191 s each on 32 vCPUs (AMD EPYC, Intel Xeon).", "r²SCAN single point of a partly opened cut, in VASP, 13 runs (28 atoms): 322 to 2,111 s each on 32 vCPUs (AMD EPYC, Intel Xeon).", "PBEsol relaxation of the crystal, in VASP (1 atoms): 38 s on 16 vCPUs (AMD EPYC).", "PBEsol single point of the closed cell, in VASP, 2 runs (28 atoms): 480 to 3,138 s each on 32 vCPUs (AMD EPYC).", "PBEsol single point of a slab, in VASP, 4 runs (28 atoms): 281 to 1,111 s each on 32 vCPUs (AMD EPYC, Intel Xeon).", "PBEsol single point of a partly opened cut, in VASP, 2 runs (28 atoms): 206 to 1,472 s each on 32 vCPUs (AMD EPYC).", "RPBE relaxation of the crystal, in VASP (1 atoms): 43 s on 16 vCPUs (AMD EPYC).", "RPBE single point of the closed cell, in VASP, 2 runs (28 atoms): 441 to 4,231 s each on 32 vCPUs (AMD EPYC).", "RPBE single point of a slab, in VASP, 4 runs (28 atoms): 289 to 1,858 s each on 32 vCPUs (AMD EPYC, Intel Xeon).", "RPBE single point of a partly opened cut, in VASP, 2 runs (28 atoms): 268 to 1,915 s each on 32 vCPUs (AMD EPYC, Intel Xeon).", "r²SCAN+rVV10 single point of the closed cell, in VASP, 2 runs (28 atoms): 982 to 3,055 s each on 32 vCPUs (AMD EPYC).", "r²SCAN+rVV10 single point of a slab, in VASP, 4 runs (28 atoms): 476 to 2,336 s each on 32 vCPUs (AMD EPYC, Intel Xeon).", "r²SCAN+rVV10 single point of a partly opened cut, in VASP, 2 runs (28 atoms): 475 to 1,507 s each on 32 vCPUs (AMD EPYC).", "r²SCAN relaxation of the crystal with its guest, in VASP, 2 runs (28 atoms): 955 to 1,299 s each on 32 vCPUs (AMD EPYC)."]}